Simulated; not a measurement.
{"formula": "LaCu2AlSi", "space_group": "P4/nmm", "property": "plasma frequency and Fermi velocity", "method": {"name": "r²SCAN", "program": "The DFT code and BoltzTraP2 26.3.1", "known_error": "In our tests on 28 metals, its plasma frequencies missed the measured ones by 13% in the median and were mostly too high, most of all in the magnets Fe and FeSn, at 1.7 and 2.6 times the measured."}, "notes": ["BoltzTraP2 interpolated the bands from 288 irreducible k-points. The sums over the Fermi surface are at 300 K, without spin–orbit coupling. The plasma frequency is Drude's, unscreened. All electrons are taken to have one mean free path λ, which isn't calculated. Correlations that make electrons heavier are left out."], "structure": {"origin_choice": 2, "cell": {"a": 4.17, "c": 10.226}, "sites": [["La", "2c", 0.25, 0.25, 0.2361], ["Cu", "2a", 0.75, 0.25, 0], ["Cu", "2c", 0.25, 0.25, 0.6398], ["Al", "2b", 0.75, 0.25, 0.5], ["Si", "2c", 0.25, 0.25, 0.875]], "relaxed_in": "r²SCAN", "starting_structure": "a guess, made by putting other elements into another crystal's structure, and relaxing or resizing it with learned potentials"}, "values": {"plasma_frequency_eV": 4.88, "rms_fermi_velocity_1e5_m_per_s": 6.11, "resistivity_times_mean_free_path_1e-16_ohm_m2": 14.2, "lowest_plasma_frequency_eV": 4.47, "highest_plasma_frequency_eV": 5.08, "resistivity_times_mean_free_path_along_best_axis_1e-16_ohm_m2": 13.1, "resistivity_times_mean_free_path_along_worst_axis_1e-16_ohm_m2": 17.2}, "ground_state": {"method": "r²SCAN", "program": "dft", "energy_above_hull_meV_per_atom": 4, "magnetic_order": "none"}, "notes_on_the_results": {"notes": ["The plasma frequency is 5.08 eV in the ab plane and 4.47 along c, with a root mean square of 4.88. On their own k-mesh, these sums have 0.43 states per eV and atom at the Fermi level.", "The resistivity times λ is 13.1 × 10⁻¹⁶ Ω m² in the ab plane and 17.2 along c, with a harmonic mean of 14.2."]}, "run_times": {"this_property": ["r²SCAN single point with band energies (10 atoms, 256 k-points, bands at 50 k-points): 18 s on 4 vCPUs (AMD EPYC).", "r²SCAN single point with band energies, 4 runs (10 atoms, 256 k-points): from 13 s (bands at 126 k-points) to 23 s (bands at 320 k-points) on 16 vCPUs (AMD EPYC), summing to 72 s.", "BoltzTraP2, band interpolation and Boltzmann transport, 3 runs (10 atoms, 5 bands): from 8 s (50 irreducible k-points) to 11 s (288 irreducible k-points) on 4 vCPUs (AMD EPYC), summing to 28 s.", "Together these used 22 vCPU-minutes."]}}